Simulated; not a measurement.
{"property": "cleavage with guests", "host": "TaN", "host_structure": "WC-type", "plane": "(1 0 -1 0)", "guest": "W on Ta sites", "coverage": "2.95 per nm², which is 1 in 4 of the plane's own cells", "series": ["The cleavage of WC-type TaN on (1 0 -1 0), with guests on Ta sites, 1 in 4 cells", "The cleavage of WC-type TaN on (1 0 -1 0), with W on Ta sites"], "definition": "The guests lie in an ordered sheet at the cut. The work of separation is the energy to part the crystal at a cut, per unit area, and so is the sum of the two new faces' energies. The rigid one moves the two sides apart with no atom relaxed, and the traction is its slope with the opening. The relaxed work's change for each guest is the guest's energy on the new face less that in the crystal, which is the segregation energy in Rice and Wang's theory of embrittlement. A negative one weakens the crystal. The number of guests is fixed, as in a fast fracture, and every cell is neutral. The relaxed work takes them from their lowest form in the crystal to their lowest on a face, and the rigid one parts the crystal as it has relaxed around them. The rigid values are those of one cut. The cut one layer further along, or one that leaves the guests on the other half, can be weaker. Other defects of the same atoms in the crystal, such as an interstitial guest beside a vacancy, weren't searched, and may be lower. The z axis is the plane's normal, so a slab's upper face is (1 0 -1 0).", "method": "r²SCAN in VASP 6.6.1 (a patched build), on 40 sites that are 12.7 Å thick, in a cell of 5.87 × 6.47 Å at 63°, with about 12.5 Å of vacuum once they're apart. The learned potential PET-MAD ranked the plane's cuts, of which r²SCAN's lowest was taken, and searched the clean faces for a reconstruction in this cell. It then relaxed the guest from the faces' outermost Ta sites, and from each sort of Ta site in the crystal, in 34 relaxations. r²SCAN relaxed the lowest forms, and every value and structure here is DFT's. In the crystal the plane's lattice and the cell's lean were held, and its height relaxed on the coarser mesh, so the traction at no opening isn't quite zero. Moments were tried with the guest in the crystal and on a face. In the guest's relaxations, the host's own atoms were given moments only on a face whose clean form has some. Proposed forms in which a layer peels off were left out, since in a metastable crystal they begin another phase. So were clean faces on which the search's heat or hard shakes had put an atom on another element's site, or sunk one metal below another, which takes diffusion. The slab's middle, with 8 of its atoms, was held as in the crystal. The rest was relaxed on 16 k-points, and the energy is on 48 k-points, with Methfessel–Paxton smearing of 0.2 eV and, where its faces differ, a dipole correction. A relaxation had that only if the slab has a gap and its two vacuum levels differ by over 1 eV. The closed cell has the same points in the plane, and its cut was opened by lengthening its third vector, with fewer points along that as it opens, which can move the curve's tail by up to 3% of the work. All values are from plane waves to 600 eV and the PAW datasets Ta_sv_GW, N_GW_new and W_sv_GW. Stresses were corrected for the basis's Pulay stress. Moments, parallel on each face, were tried on any d elements among the atoms that lose bonds, and then also on any C or N that loses about three or more. A magnetic state is given if it's over 4 meV lower, so where moments are just setting in, a traction can be too high by a few per cent of the peak. PBEsol, RPBE and r²SCAN+rVV10 repeated the key energies, and the traction at r²SCAN's peak, as single points on its structures, strained to their own lattices, but for r²SCAN+rVV10, which is on r²SCAN's. The other functionals had the starting moments of r²SCAN's magnetic states, and tried no others. Bader's charges are from critic2. Neighbours are listed out to 2.72 Å, or to 1.22 times the nearest one's distance if that is more, and gaps are those on the k-mesh. There is no spin–orbit coupling, zero-point motion or temperature.", "known_errors": "Values of this sort haven't been checked against measurements. In a few tests, a finer k-mesh, a thicker slab or single points in a second code, our DFT code, moved a guest's change in the relaxed work by about 0.01 eV, or under 1% of its cell's work. A harder search of 9 random cases moved none by over 0.01 eV. Those forms are included, but a face, or a guest on a site, may have a lower one too. The changes in the rigid work and the traction depend far more on the guest's form, and on how it lies to the cut: with N in AlN, two equally low forms give the first as 0.0 and −1.0 eV. ", "doubts": ["Some of these results are doubtful; see the notes after them."], "change_in_the_relaxed_work_eV_per_guest": {"r2SCAN": -0.14, "PBEsol": -0.11, "RPBE": -0.12, "r2SCAN+rVV10": -0.13}, "agreement_on_that_change": "The methods agree on the sign. They span 0.03 eV, or 24% of their mean size.", "change_in_the_relaxed_work_percent": {"r2SCAN": -1.6, "PBEsol": -1.3, "RPBE": -2.0, "r2SCAN+rVV10": -1.2}, "change_in_the_rigid_work_eV_per_guest": {"r2SCAN": null, "PBEsol": -0.52, "RPBE": -0.63, "r2SCAN+rVV10": null}, "change_in_the_peak_traction_percent": {"r2SCAN": -1.3, "PBEsol": -0.3, "RPBE": -1.5, "r2SCAN+rVV10": -1.3}, "agreement_on_the_traction's_change": "Every method is within 1.5 percentage points of zero.", "relaxed_work_of_separation_J_per_m2": {"with_guests": {"r2SCAN": 4.1, "PBEsol": 4.14, "RPBE": 2.86, "r2SCAN+rVV10": 4.88}, "clean": {"r2SCAN": 4.17, "PBEsol": 4.2, "RPBE": 2.92, "r2SCAN+rVV10": 4.94}}, "peak_traction_GPa": {"with_guests": {"r2SCAN": 62.1, "PBEsol": 62.7, "RPBE": 54.5, "r2SCAN+rVV10": 64.1}, "clean": {"r2SCAN": 62.9, "PBEsol": 63.0, "RPBE": 55.3, "r2SCAN+rVV10": 65.0}}, "cut": {"bonds_broken_in_the_cell": "8 Ta–N of 2.23 Å", "outermost_atoms": "4 N on the upper face and 4 Ta on the lower", "gap_between_its_atomic_planes_ang": 1.7}, "perfect_crystal_r2SCAN": {"space_group": "P-6m2 (187)", "conventional_cell_to_which_the_indices_refer": {"a_ang": 2.936, "c_ang": 2.885, "gamma": 120.0}, "atoms": [{"element": "Ta", "neighbours_ang": "6 N at 2.226", "bader_charge_e": 1.64}, {"element": "N", "neighbours_ang": "6 Ta at 2.226", "bader_charge_e": -1.64}]}, "guest_in_the_crystal_r2SCAN": {"distance_from_the_cut's_middle_ang": 0.84, "neighbours_ang": "6 N at 2.208", "bader_charge_e": 1.27, "expansion_along_the_normal_ang": -0.02, "starts_on_the_coarser_mesh": [{"start": "one of the search's", "ended": "as the one given"}], "structure": {"cell_ang": [[0.0, -5.872, 0.0], [5.769, -2.936, 0.0], [0.0, -1.468, 12.691]], "atoms_ang": ["N -1.428 -0.002 1.680", "Ta 0.000 -2.937 3.374", "N -1.441 -1.468 4.221", "Ta 0.000 -4.404 5.925", "N -1.442 -2.935 6.770", "Ta 0.000 -5.872 8.463", "N -1.439 -4.404 9.317", "Ta 0.000 -7.344 11.005", "N -1.441 -5.871 11.853", "Ta 2.881 -1.468 0.839", "N 1.428 -0.002 1.680", "Ta 2.885 -2.936 3.384", "N 1.441 -1.468 4.221", "Ta 2.884 -4.404 5.924", "N 1.442 -2.935 6.770", "Ta 2.885 -5.872 8.465", "N 1.439 -4.404 9.317", "Ta 2.885 -7.340 11.003", "N 1.441 -5.871 11.853", "Ta 5.769 -1.468 0.850", "N 4.341 0.003 1.680", "Ta 5.769 -2.935 3.374", "N 4.332 -1.468 4.222", "Ta 5.769 -4.404 5.921", "N 4.327 -2.936 6.770", "Ta 5.769 -5.872 8.465", "N 4.330 -4.403 9.317", "Ta 5.769 -7.335 11.005", "N 4.344 -5.871 11.855", "Ta 8.657 -1.468 0.839", "N 7.198 0.003 1.680", "Ta 8.654 -2.936 3.384", "N 7.206 -1.468 4.222", "Ta 8.654 -4.404 5.924", "N 7.211 -2.936 6.770", "Ta 8.653 -5.872 8.465", "N 7.209 -4.403 9.317", "Ta 8.654 -7.340 11.003", "N 7.195 -5.871 11.855", "W 0.000 -1.468 0.844"]}}, "guest_on_a_face_r2SCAN": {"face": "lower", "height_over_the_host's_outermost_atom_ang": -0.53, "neighbours_ang": "4 N at 2.105", "bader_charge_e": 1.02, "work_function_eV": {"upper_face": 5.45, "lower_face": 3.94}, "starts_on_the_coarser_mesh": [{"start": "one of the search's", "ended": "as the one given"}], "structure": {"cell_ang": [[0.0, -5.872, 0.0], [5.769, -2.936, 0.0], [0.0, 0.0, 23.5]], "atoms_ang": ["N 0.019 -0.013 5.942", "Ta 0.003 -2.936 8.768", "N -1.438 -1.469 9.644", "Ta 0.002 -4.405 11.335", "N -1.441 -2.937 12.183", "Ta 0.002 -5.873 13.893", "N -1.441 -4.405 14.726", "Ta 0.001 -7.341 16.488", "N -1.441 -5.873 17.086", "Ta 4.317 -1.469 6.411", "N 2.869 -0.013 5.942", "Ta 2.885 -2.936 8.768", "N 1.444 -1.469 9.651", "Ta 2.886 -4.405 11.335", "N 1.444 -2.937 12.183", "Ta 2.886 -5.873 13.893", "N 1.444 -4.405 14.725", "Ta 2.887 -7.341 16.488", "N 1.444 -5.873 17.086", "Ta 7.213 -1.469 6.410", "N 5.788 0.011 5.942", "Ta 5.773 -2.938 8.768", "N 4.326 -1.469 9.644", "Ta 5.771 -4.405 11.335", "N 4.329 -2.937 12.183", "Ta 5.771 -5.873 13.893", "N 4.329 -4.405 14.726", "Ta 5.770 -7.341 16.488", "N 4.329 -5.873 17.086", "Ta 10.110 -1.469 6.411", "N 8.638 0.011 5.942", "Ta 8.654 -2.938 8.768", "N 7.213 -1.469 9.644", "Ta 8.655 -4.405 11.335", "N 7.213 -2.937 12.183", "Ta 8.656 -5.873 13.893", "N 7.213 -4.405 14.724", "Ta 8.656 -7.341 16.488", "N 7.213 -5.873 17.086", "W 1.444 -1.469 6.470"]}}, "clean_slab_r2SCAN": {"work_function_eV": {"upper_face": 5.45, "lower_face": 3.86}, "largest_move_from_the_crystal's_sites_ang": 1.84}, "rigid_opening_with_guests_r2SCAN": {"columns": ["opening_ang", "energy_J_per_m2", "traction_GPa", "largest_moment_muB"], "rows": ["0 | 0.0 | 0.2 | –", "0.25 | 0.715 | 49.0 | –", "0.45 | 1.845 | 61.3 | –", "0.53 | 2.34 | 62.1 | –", "0.65 | 3.076 | 59.9 | –", "0.9 | 4.392 | 45.5 | 0.56", "1.4 | 5.846 | 14.3 | 0.6", "2.2 | 6.242 | 2.61 | 0.87", "apart | 6.497 | – | 0.77"]}, "rigid_opening_clean_r2SCAN": {"columns": ["opening_ang", "energy_J_per_m2", "traction_GPa", "largest_moment_muB"], "rows": ["0 | 0.0 | 0.01 | –", "0.25 | 0.727 | 50.0 | –", "0.45 | 1.879 | 62.3 | –", "0.51 | 2.256 | 62.9 | –", "0.65 | 3.128 | 60.9 | –", "0.9 | 4.535 | 50.7 | –", "1.4 | 6.119 | 12.6 | 0.72", "2.2 | 6.695 | 3.99 | 0.78", "apart | 6.938 | – | 0.2"]}, "notes_on_the_results": {"doubts": ["From either of two starts, a single point for PBEsol's value kept under half the moments of the state that it repeats, so it may be another magnetic state's.", "From either of two starts, a single point for RPBE's value kept under half the moments of the state that it repeats, so it may be another magnetic state's.", "r²SCAN gave the host's atoms at the faces moments of up to 0.37 μB, though the crystal isn't a magnet. It tends to overstate metals' magnetism.", "Even in the plane's own cell, the clean faces are a reconstruction that the search found, and which may need heat to form. Relaxed as they were cut, their work without spin is 1.98 J/m², or 48%, higher.", "In r²SCAN, with or without rVV10, the rigid cut's Ta face has several magnetic orders, and the cuts with and without the guest needn't be in the same one, so those two changes in the rigid work aren't given."]}, "run_times": ["r²SCAN relaxation of the crystal, in VASP (2 atoms): 229 s on 16 vCPUs (AMD EPYC).", "a search of cuts and their faces on the learned potential PET-MAD (10 atoms): 109 s on 16 vCPUs (AMD EPYC).", "r²SCAN relaxation of a slab, in VASP, 2 runs (10 atoms): 263 to 290 s each on 16 vCPUs (AMD EPYC).", "r²SCAN trial of moments, in VASP (10 atoms): 219 s on 16 vCPUs (AMD EPYC).", "r²SCAN relaxation of a slab, from a shake, in VASP (10 atoms): 478 s on 16 vCPUs (AMD EPYC).", "a search of faces in a wider cell on the learned potential PET-MAD (40 atoms): 562 s on 16 vCPUs (AMD EPYC).", "r²SCAN relaxation of a slab, in VASP, 2 runs (40 atoms): 622 to 3,015 s each on 32 vCPUs (AMD EPYC, Intel Xeon).", "r²SCAN trial of moments, in VASP, 4 runs (40 atoms): 818 to 1,871 s each on 32 vCPUs (AMD EPYC, Intel Xeon).", "r²SCAN relaxation of a slab, from a shake, in VASP (40 atoms): 2,639 s on 32 vCPUs (AMD EPYC).", "a search of a guest's sites on the learned potential PET-MAD (40 atoms): 60 s on 16 vCPUs (AMD EPYC).", "r²SCAN single point of the closed cell, in VASP, 3 runs (40 atoms): 424 to 754 s each on 32 vCPUs (AMD EPYC, Intel Xeon).", "r²SCAN single point of a slab, in VASP, 4 runs (40 atoms): 1,896 to 18,355 s each on 32 vCPUs (AMD EPYC, Intel Xeon).", "r²SCAN single point of a partly opened cut, in VASP, 14 runs (40 atoms): 965 to 15,812 s each on 32 vCPUs (AMD EPYC, Intel Xeon).", "PBEsol relaxation of the crystal, in VASP (2 atoms): 56 s on 16 vCPUs (AMD EPYC).", "PBEsol single point of the closed cell, in VASP, 2 runs (40 atoms): 699 to 737 s each on 32 vCPUs (AMD EPYC).", "PBEsol single point of a slab, in VASP, 6 runs (40 atoms): 795 to 2,892 s each on 32 vCPUs (AMD EPYC, Intel Xeon).", "PBEsol single point of a partly opened cut, in VASP, 2 runs (40 atoms): 984 to 1,772 s each on 32 vCPUs (AMD EPYC).", "RPBE relaxation of the crystal, in VASP (2 atoms): 53 s on 16 vCPUs (AMD EPYC).", "RPBE single point of the closed cell, in VASP, 2 runs (40 atoms): 761 to 928 s each on 32 vCPUs (AMD EPYC).", "RPBE single point of a slab, in VASP, 6 runs (40 atoms): 1,080 to 4,256 s each on 32 vCPUs (AMD EPYC, Intel Xeon).", "RPBE single point of a partly opened cut, in VASP, 2 runs (40 atoms): 906 s each on 32 vCPUs (AMD EPYC, Intel Xeon).", "r²SCAN+rVV10 single point of the closed cell, in VASP, 2 runs (40 atoms): 700 to 1,363 s each on 32 vCPUs (AMD EPYC).", "r²SCAN+rVV10 single point of a slab, in VASP, 5 runs (40 atoms): 2,089 to 18,676 s each on 32 vCPUs (AMD EPYC, Intel Xeon).", "r²SCAN+rVV10 single point of a partly opened cut, in VASP, 2 runs (40 atoms): 1,014 to 1,570 s each on 32 vCPUs (AMD EPYC, Intel Xeon).", "r²SCAN relaxation of the crystal with its guest, in VASP, 2 runs (40 atoms): 921 to 1,282 s each on 32 vCPUs (AMD EPYC)."]}